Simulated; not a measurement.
{"formula": "Sc5Sn3Se", "space_group": "P6_3/mcm", "property": "plasma frequency and Fermi velocity", "method": {"name": "r²SCAN", "program": "The DFT code and BoltzTraP2 26.3.1", "known_error": "In our tests on 28 metals, its plasma frequencies missed the measured ones by 13% in the median and were mostly too high, most of all in the magnets Fe and FeSn, at 1.7 and 2.6 times the measured."}, "notes": ["BoltzTraP2 interpolated the bands from 780 irreducible k-points. The sums over the Fermi surface are at 300 K, without spin–orbit coupling. The plasma frequency is Drude's, unscreened. All electrons are taken to have one mean free path λ, which isn't calculated. Correlations that make electrons heavier are left out."], "values": {"plasma_frequency_eV": 1.66, "rms_fermi_velocity_1e5_m_per_s": 1.95, "resistivity_times_mean_free_path_1e-16_ohm_m2": 37.4, "lowest_plasma_frequency_eV": 1.64, "highest_plasma_frequency_eV": 1.71, "resistivity_times_mean_free_path_along_best_axis_1e-16_ohm_m2": 31.6, "resistivity_times_mean_free_path_along_worst_axis_1e-16_ohm_m2": 41.1}, "structure": {"cell": {"a": 8.566, "c": 6.342}, "sites": [["Sc", "4d", "1/3", "2/3", 0], ["Sc", "6g", 0.2517, 0, 0.25], ["Sn", "6g", 0.6012, 0, 0.25], ["Se", "2b", 0, 0, 0]], "relaxed_in": "r²SCAN", "starting_structure": "a guess, made by putting other elements into another crystal's structure, and relaxing or resizing it with learned potentials"}, "ground_state": {"method": "r²SCAN", "program": "dft", "energy_above_hull_meV_per_atom": 0, "magnetic_order": "none"}, "notes_on_the_results": {"notes": ["The plasma frequency is 1.64 eV in the ab plane and 1.71 along c, with a root mean square of 1.66. On their own k-mesh, these sums have 0.63 states per eV and atom at the Fermi level.", "The resistivity times λ is 41.1 × 10⁻¹⁶ Ω m² in the ab plane and 31.6 along c, with a harmonic mean of 37.4."]}, "run_times": {"this_property": ["r²SCAN single point with band energies, 10 runs (18 atoms, 150 k-points): from 13 s (bands at 35 k-points) to 58 s (bands at 320 k-points) on 16 vCPUs (AMD EPYC), summing to 6.1 min.", "BoltzTraP2, band interpolation and Boltzmann transport, 5 runs (18 atoms, 9 bands): from 3 s (35 irreducible k-points) to 7 s (780 irreducible k-points) on 4 vCPUs (AMD EPYC), summing to 21 s.", "Together these used 99 vCPU-minutes."]}}